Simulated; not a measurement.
{"property": "how strain changes a point defect's energies", "host": "θ-Al2O3", "formula": "Al2O3", "defect": "a vacancy of O", "symbol": "v_O", "method": "Plane-wave PAW DFT, in a supercell of 190 sites with one k-point away from Γ, Gaussian smearing of 0.01 eV and no symmetry, at 0 K and without vibrations, dispersion or spin–orbit coupling. Each charge starts from its own lowest site, structure and spin, which a search of many sites, rebonded shapes and random moves had found in r²SCAN and HSE06, without strain and with an older build. HSE06 relaxed the atoms to 0.005 eV/Å without strain, and to 0.01 at each strain of the series. DD-r²SCAN and r²SCAN each moved the atoms again, without strain. Each method has its own lattice and elastic constants, and its cutoff's middle is 510 eV in HSE06, 570 eV in DD-r²SCAN and 570 eV in r²SCAN. DD-r²SCAN is a dielectric-dependent global hybrid on r²SCAN, whose 33.2% of exact exchange is the inverse of r²SCAN's optical permittivity. Each relaxed cell was searched for lower electronic states, with an open shell's net spin held. A strained one starts from the unstrained structure and magnetic order, so another form may come lower under strain. Dipoles come from the stress less the perfect supercell's, averaged over the defect's own symmetry. Charged formation energies have Kumagai and Oba's correction, with r²SCAN's static permittivity and its slope in the strain. Their dipoles take the band edge's own slope, in place of the program's estimated offset.", "known_error": "Against measurements, and as a share of their mean size, HSE06 missed the volumes of 12 dopants in Si, Ge, GaAs and diamond by 20% on average, the pressure shifts of 16 levels in Si, Ge, GaAs and InP by 19%, and the traceless dipoles of 6 defects in Si and diamond by 26%, with every clear sign right. Most of those levels' shifts are largely the band's own. No other host was checked, and so no oxide or nitride.", "definitions": "Strain and stress are positive in tension. The conventional cell's a lies along x and its b in the plane of x and y, and tensors are listed as xx, yy, zz, yz, xz and xy. The elastic dipole is minus the formation energy's slope in the strain, with the atoms' chemical potentials fixed. The relaxation volume is that energy's slope in the pressure, where 1 Å³ is 6.24 meV/GPa. It's the crystal's change of volume at a fixed number of sites. An atom's listed neighbours are only its nearest, and may leave out bonds that are over about a tenth longer. So these volumes and the series leave out the new site that a vacancy's atom may take elsewhere, which its formation volume and enthalpy would include. A charged defect's values depend on where its electrons go, and have the Fermi level tied to the valence band's top unless they name the conduction band. Where a strain splits either edge, dipoles and slopes take its mean, while the series takes the highest valence state and the lowest conduction one. Under biaxial strain the crystal is a film on the named plane with a free face, and under uniaxial stress a bar along the named direction with free sides, both by linear elasticity. The values hold only for the printed form and its copies under the host's symmetry. Any form on an unlike site or along an unlike bond wasn't strained, though it can lie close in energy and have slopes of the other sign.", "notes": ["All the methods share a supercell and k-point that needn't have the host's symmetry. Where an unpaired electron has nearly equal orbitals to choose from, that can pick one or turn the dipole."], "host_crystal": {"space_group": "C2/m", "a_b_c_Å": {"HSE06": [11.802, 2.908, 5.615], "DD-r²SCAN": [11.706, 2.886, 5.578], "r²SCAN": [11.809, 2.91, 5.621]}, "β_in_HSE06_degrees": 104.1, "volume_per_atom_Å3": {"HSE06": 9.35, "DD-r²SCAN": 9.14, "r²SCAN": 9.37}, "bulk_modulus_GPa": {"HSE06": 203, "DD-r²SCAN": 219, "r²SCAN": 203}, "elastic_constants_in_HSE06_GPa": {"C11": 295, "C12": 123, "C13": 148, "C15": -30, "C22": 427, "C23": 72, "C25": 16, "C33": 443, "C35": 16, "C44": 81, "C46": 23, "C55": 112, "C66": 132}, "band_gap_eV": {"HSE06": 6.6, "DD-r²SCAN": 8.9, "r²SCAN": 5.57}, "gap_under_pressure_meV_per_GPa": {"HSE06": 45.4, "DD-r²SCAN": 45.2, "r²SCAN": 44.9}, "dipole_to_add_per_unit_charge_for_the_conduction_band_in_HSE06_eV": [8.7, 9.1, 10.5, 0.0, -1.7, 0.0]}, "states": [{"charge": 2, "net_spin_μB": 0, "structure_in_HSE06": {"point_group_within_0.1_Å": "m", "in_words": "One Al lies between the sites, with 3 O at 1.74 to 1.76 Å and 1 Al at 2.52 Å. A site of Al, which in the perfect crystal has 4 neighbours at a mean 1.76 Å, is empty, with 3 O at 1.73 to 1.88 Å from its middle. A site of O, which in the perfect crystal has 3 neighbours at a mean 1.83 Å, is empty, with 2 Al at 2.16 Å from its middle.", "nearest_atoms_Å": ["Al -0.43 -0.01 -1.31", "O -0.95 1.42 -0.45", "O -0.95 -1.43 -0.44", "O 1.31 0.00 -1.56", "Al 0.04 1.65 2.85", "Al 0.03 -1.65 2.85", "Al -1.49 0.01 -3.59"]}, "Bader_charges_and_volumes_in_HSE06": "Al +2.58 e and 3.3 Å³; the perfect host's Al +2.58 e and 3.3 Å³; the perfect host's O -1.72 e and 13.4 Å³", "elastic_dipole_eV": {"HSE06": [-0.9, -0.2, 11.0, 0.0, -0.1, 0.0], "DD-r²SCAN": [-1.0, -0.3, 11.1, 0.0, -0.1, 0.0], "r²SCAN": [-1.1, -0.1, 10.9, 0.0, -0.4, 0.0]}, "relaxation_volume_Å3": {"HSE06": 1.9, "DD-r²SCAN": 1.7, "r²SCAN": 1.9}, "relaxation_volume_with_the_Fermi_level_at_the_conduction_band_Å3": {"HSE06": 16.5, "DD-r²SCAN": 16.2, "r²SCAN": 16.3}, "slopes_of_the_formation_energy": {"meV_per_%_of_biaxial_strain": {"(0 0 1)": {"HSE06": 66, "DD-r²SCAN": 69, "r²SCAN": 67}}, "meV_per_%_of_strain_under_uniaxial_stress": {"[1 0 0]": {"HSE06": 42, "DD-r²SCAN": 44, "r²SCAN": 46}}}}, {"charge": 0, "net_spin_μB": 0, "structure_in_HSE06": {"point_group_within_0.1_Å": "m", "in_words": "A site of O, which in the perfect crystal has 3 neighbours at a mean 1.79 Å, is empty, with 2 Al at 1.60 Å and 1 Al at 1.94 Å from its middle.", "nearest_atoms_Å": ["Al 0.88 1.31 0.28", "Al 0.88 -1.31 0.27", "Al -1.91 0.00 -0.35"]}, "elastic_dipole_eV": {"HSE06": [-0.4, -5.9, -1.3, 0.0, 0.3, 0.0], "DD-r²SCAN": [-0.5, -6.1, -1.2, 0.0, 0.3, 0.0], "r²SCAN": [-0.5, -5.8, -1.1, 0.0, 0.2, 0.0]}, "relaxation_volume_Å3": {"HSE06": -1.8, "DD-r²SCAN": -1.8, "r²SCAN": -1.8}, "slopes_of_the_formation_energy": {"meV_per_%_of_biaxial_strain": {"(0 0 1)": {"HSE06": 55, "DD-r²SCAN": 60, "r²SCAN": 57}}, "meV_per_%_of_strain_under_uniaxial_stress": {"[1 0 0]": {"HSE06": -16, "DD-r²SCAN": -14, "r²SCAN": -14}}}}, {"charge": -1, "net_spin_μB": 1, "structure_in_HSE06": {"point_group_within_0.04_Å": "1", "in_words": "A site of O, which in the perfect crystal has 3 neighbours at a mean 1.79 Å, is empty, with 2 Al at 1.53 to 1.58 Å and 1 Al at 1.85 Å from its middle. The largest moments, in μB, are 0.22 on Al, 0.20 on Al and 0.18 on Al.", "nearest_atoms_Å": ["Al -0.89 -1.22 -0.28", "Al -0.94 1.24 -0.29", "Al 1.83 -0.01 0.30"]}, "elastic_dipole_eV": {"HSE06": [3.0, -2.8, 3.9, -0.2, -1.9, -0.8], "DD-r²SCAN": [2.8, -3.2, 4.2, -0.1, -2.1, -0.5], "r²SCAN": [3.1, -2.8, 4.1, -0.2, -1.8, -0.7]}, "relaxation_volume_Å3": {"HSE06": 1.1, "DD-r²SCAN": 0.9, "r²SCAN": 1.2}, "relaxation_volume_with_the_Fermi_level_at_the_conduction_band_Å3": {"HSE06": -6.2, "DD-r²SCAN": -6.3, "r²SCAN": -6.0}, "slopes_of_the_formation_energy": {"meV_per_%_of_biaxial_strain": {"(0 0 1)": {"HSE06": 22, "DD-r²SCAN": 30, "r²SCAN": 21}}, "meV_per_%_of_strain_under_uniaxial_stress": {"[1 0 0]": {"HSE06": -18, "DD-r²SCAN": -16, "r²SCAN": -19}}}}], "levels": [{"transition": "(+2/0)", "notes": ["These charges' lowest forms are different centres, on unlike sites. So this level and its shifts hold only if the defect can move from one to the other."], "above_the_valence_band_eV": {"HSE06": 3.31, "DD-r²SCAN": 4.49, "r²SCAN": 2.44}, "growth_of_its_distance_from_the_valence_band_meV_per_GPa": {"HSE06": -12, "DD-r²SCAN": -11, "r²SCAN": -11}, "growth_of_its_distance_from_the_conduction_band_meV_per_GPa": {"HSE06": 57, "DD-r²SCAN": 56, "r²SCAN": 56}}, {"transition": "(0/-1)", "notes": ["In r²SCAN it lies outside the gap."], "above_the_valence_band_eV": {"HSE06": 6.52, "DD-r²SCAN": 7.83, "r²SCAN": 5.63}, "growth_of_its_distance_from_the_valence_band_meV_per_GPa": {"HSE06": 18, "DD-r²SCAN": 17, "r²SCAN": 19}, "growth_of_its_distance_from_the_conduction_band_meV_per_GPa": {"HSE06": 27, "DD-r²SCAN": 29, "r²SCAN": 26}}], "agreement_of_the_methods": "Each of the defect's volumes and slopes has 3 methods. Of the 15 that aren't close to zero, they agree on every sign, and their range is a median 7% of the largest size. They agree on the order of the charges' volumes. With r²SCAN in a supercell of 380 sites with its own shape and k-point, the relaxation volume of the charge +2 is 1.9 Å³ against 1.9, which differs by 0% of the host's volume per atom. Its dipole's components change by up to 0.1 eV and its principal values by 0.1, of at most 10.9. With r²SCAN in a supercell of 380 sites with its own shape and k-point, the relaxation volume of the charge 0 is -1.8 Å³ against -1.8, which differs by 0% of the host's volume per atom. Its dipole's components change by up to 0.0 eV and its principal values by 0.0, of at most 5.8. With r²SCAN in a supercell of 380 sites with its own shape and k-point, the relaxation volume of the charge -1 is 1.2 Å³ against 1.2, which differs by 0% of the host's volume per atom. Its dipole's components change by up to 0.2 eV and its principal values by 0.1, of at most 5.5.", "series_in_HSE06": {"hydrostatic_pressure": {"volume_change_%": [-1.5, 0.0, 1.5], "pressure_GPa": [3.14, 0.0, -2.96], "band_gap_eV": [6.74, 6.601, 6.464], "charge_+2": {"change_in_formation_energy_meV": [31, 0, -42], "the_same_at_the_conduction_band_meV": [310, 0, -315], "mean_distance_from_an_empty_site_of_O_to_its_neighbours_less_any_that_has_left_its_site_Å": [2.145, 2.159, 2.173]}, "charge_0": {"change_in_formation_energy_meV": [-38, 0, 30], "mean_distance_from_an_empty_site_of_O_to_its_neighbours_Å": [1.698, 1.716, 1.735]}, "charge_-1": {"change_in_formation_energy_meV": [17, 0, -25], "mean_distance_from_an_empty_site_of_O_to_its_neighbours_Å": [1.64, 1.656, 1.672]}, "(+2/0)_between_different_centres_above_the_valence_band_eV": [3.278, 3.313, 3.349], "(0/-1)_above_the_valence_band_eV": [6.574, 6.518, 6.463]}, "biaxial_strain_on_(0 0 1)": {"strain_%": [-2.0, -1.0, 0.0, 1.0, 2.0], "stress_GPa": [-8.42, -4.26, 0.0, 4.25, 8.42], "volume_change_per_unit_strain": 1.5, "band_gap_eV": [6.832, 6.719, 6.601, 6.475, 6.341], "rise_of_the_valence_top_beyond_its_mean_slope_meV": [-4, 0, 0, 0, -1], "charge_+2": {"change_in_formation_energy_meV": [-195, -82, 0, 54, 82], "the_same_at_the_conduction_band_meV": [268, 155, 0, -197, -437], "mean_distance_from_an_empty_site_of_O_to_its_neighbours_less_any_that_has_left_its_site_Å": [2.133, 2.146, 2.159, 2.171, 2.183]}, "charge_0": {"change_in_formation_energy_meV": [-126, -60, 0, 50, 88], "mean_distance_from_an_empty_site_of_O_to_its_neighbours_Å": [1.676, 1.695, 1.716, 1.739, 1.763]}, "charge_-1": {"change_in_formation_energy_meV": [-66, -29, 0, 15, 14], "mean_distance_from_an_empty_site_of_O_to_its_neighbours_Å": [1.619, 1.637, 1.656, 1.677, 1.699]}, "(+2/0)_between_different_centres_above_the_valence_band_eV": [3.348, 3.324, 3.313, 3.311, 3.316], "(0/-1)_above_the_valence_band_eV": [6.577, 6.549, 6.518, 6.483, 6.443], "notes": ["At +1% and +2%, (0/-1) lies in the conduction band, so the charge -1 isn't stable in the gap there, though the supercell holds it."]}, "uniaxial_stress_along_[1 0 0]": {"strain_%": [-1.0, 0.0, 1.0], "stress_GPa": [-2.06, 0.0, 2.1], "volume_change_per_unit_strain": 0.44, "band_gap_eV": [6.627, 6.601, 6.574], "charge_+2": {"change_in_formation_energy_meV": [-49, 0, 37], "the_same_at_the_conduction_band_meV": [4, 0, -17], "mean_distance_from_an_empty_site_of_O_to_its_neighbours_less_any_that_has_left_its_site_Å": [2.164, 2.159, 2.153]}, "charge_0": {"change_in_formation_energy_meV": [13, 0, -19], "mean_distance_from_an_empty_site_of_O_to_its_neighbours_Å": [1.702, 1.716, 1.731]}, "charge_-1": {"change_in_formation_energy_meV": [16, 0, -19], "mean_distance_from_an_empty_site_of_O_to_its_neighbours_Å": [1.645, 1.656, 1.667]}, "(+2/0)_between_different_centres_above_the_valence_band_eV": [3.344, 3.313, 3.285], "(0/-1)_above_the_valence_band_eV": [6.521, 6.518, 6.519]}}, "run_times": ["HSE06 relaxation and search for lower states of the perfect supercell, in the DFT code (190 atoms): 25 s on one H200.", "HSE06 relaxation and search for lower states, in the DFT code, 2 runs (189 atoms): 24 to 26 s each on one H200.", "HSE06 relaxations and searches for lower states under strain of the perfect supercell, in the DFT code, 3 runs (190 atoms): 43 to 73 s each on one H200.", "HSE06 relaxations and searches for lower states under strain, in the DFT code, 3 runs (189 atoms): 136 to 153 s each on one H200.", "HSE06 relaxation and search for lower states, in the DFT code (189 atoms): 32 s on one H100.", "DD-r²SCAN relaxation and search for lower states of the perfect supercell, in the DFT code (190 atoms): 34 s on one H200.", "DD-r²SCAN relaxation and search for lower states, in the DFT code, 2 runs (189 atoms): 37 to 38 s each on one H200.", "DD-r²SCAN relaxation and search for lower states, in the DFT code (189 atoms): 47 s on one H100.", "r²SCAN relaxation and search for lower states of the perfect supercell, in the DFT code (190 atoms): 121 s on 8 vCPUs (AMD EPYC).", "r²SCAN relaxation and search for lower states, in the DFT code, 3 runs (189 atoms): 120 to 296 s each on 8 vCPUs (AMD EPYC).", "r²SCAN relaxation and search for lower states of the perfect supercell, in the DFT code (380 atoms): 259 s on 16 vCPUs (AMD EPYC).", "r²SCAN relaxation and search for lower states, in the DFT code, 3 runs (379 atoms): 273 to 652 s each on 16 vCPUs (AMD EPYC, Intel Xeon)."]}